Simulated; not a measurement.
{"subject": "a clean grain boundary", "material": "IrAl (CsCl type)", "boundary": "Σ3 (110)/(114)[1-10] asymmetric tilt boundary", "method": "Plane-wave PAW DFT in our DFT code, at 0 K, without vibrations or spin–orbit coupling. The cell is a periodic bicrystal of 80 atoms, with two equivalent boundaries about 15 Å apart. r²SCAN relaxed its atoms (to 0.01 eV/Å, from a shaken start in place of the program's test for saddles) and its third vector, with the other two held at r²SCAN's bulk lattice. The boundary's energy is the bicrystal's excess over the perfect crystal, on the same k-points in the plane. The work of separation is the energy to part one boundary into two faces in the same repeat, so it has no plastic work and no larger reconstruction. The faces are as the cut leaves them, and may keep part of the boundary. r²SCAN relaxed the faces on a coarser mesh, and their energy is on the bicrystal's. The values in PBEsol and RPBE are single points on r²SCAN's structures, scaled evenly to each method's own bulk volume. The bicrystal's mesh has 96 k-points, a Gaussian smearing of 0.15 eV is extrapolated to none, and the smooth cutoff's middle is 570 eV in r²SCAN, 450 eV in PBEsol and 450 eV in RPBE. The search for lower electronic states was on for these energies.", "search": "Potentials only proposed the structures. 376 trials, many with annealing, varied the grains' slide and the boundary's number of atoms, in repeats of up to 2 coincidence cells, at the crystal's own composition. Most ran on the learned potential NEP89, and the learned potential PET-MAD ranked the best. The first two searches, which were independent, ended on the same energy. r²SCAN relaxed 5 candidates, and this is the lowest that ended soundly, or the simplest within 0.003 J/m² plus 0.7% of it. The cut is the weakest that the potential found among 53 flat and wavy ones.", "lab_check": "Our energies of conducting compounds' boundaries have no lab check, as we found no usable measurement.", "our_tests": "These are of samples from all our crystals. Of 62 boundaries searched again, about three times as long and from other seeds, 4 fell by 3 to 5% in energy and no other by over 1%. In 30, grains 1.7 times as thick changed the energy by 1.3% on average (at most 6.5%), and the excess volume by 0.03 Å (10% of its mean). Relaxing 13 again, with no symmetry and the program's own tolerances and test for saddles, left 12 within 0.5%, while one grain of the other transformed. On six, VASP's r²SCAN was within 3% of our DFT code's in the work of separation, and in the energy within 4%, or 0.003 J/m² for a twin of 0.02.", "doubts": ["Its work of separation is an upper bound, as a larger repeat or a further search may find a weaker cut."], "geometry": {"disorientation_deg": 60.0, "lower_grain's_directions": {"x": "[1-10]", "y": "[00-1]"}, "r²SCAN_lattice_constants_A": [2.994, 2.994, 2.994], "in_series": ["the misorientation of the (111) twin, on other planes through [1-10], at 35.3° (the plane's inclination to (111))"]}, "boundary_energy_J_m2": {"r²SCAN": 1.293, "PBEsol": 1.276, "RPBE": 1.092}, "work_of_separation_J_m2": {"r²SCAN": 3.35, "PBEsol": 3.52, "RPBE": 2.77}, "agreement": "The methods agree on the sign of the boundary's energy, and span 16% of r²SCAN's value. The methods agree on the sign of the work of separation, and span 22% of r²SCAN's value.", "r²SCAN_form": {"about": "A bond joins unlike atoms within 3.24 Å, so any between like atoms go uncounted. An atom is disturbed if its nearest shells, of twelve or more atoms, lie, as a root mean square, over a tenth of the shortest bond from their places in either grain. A hole's radius is the distance from its middle to the nearest nucleus. Counts are for one boundary.", "excess_volume_A3_per_A2": 0.48, "repeat_in_coincidence_cells": 1, "repeat's_area_A2": 38.0, "the_boundary's_plane_is": "no mirror or glide plane", "disturbed_atoms_per_nm2": 36.8, "net_bonds_missing_per_nm2": 21.0, "bonds_cut_in_separation_per_nm2": 15.8, "shortest_distances_A": {"bicrystal": {"Al–Al": 2.72, "Al–Ir": 2.46, "Ir–Ir": 2.84}, "bulk": {"Al–Al": 2.99, "Al–Ir": 2.59, "Ir–Ir": 2.99}}, "roomiest_hole's_radius_A": {"bicrystal": 2.13, "bulk": 1.67}}, "r²SCAN_sites": {"about": "The 12 most disturbed of the boundary's unlike sites, and then the bulk's.", "columns": ["element", "height_over_the_boundary_A", "in_each_repeat", "bonds", "shortest_bond_A", "mean_bond_A", "voronoi_volume_A3", "bader_charge_e"], "rows": [["Ir", 0.37, 1, 6, 2.46, 2.49, 13.8, -2.81], ["Al", 0.38, 1, 6, 2.52, 2.54, 14.1, 2.2], ["Al", 0.9, 1, 5, 2.55, 2.62, 15.8, 2.09], ["Ir", -1.65, 1, 7, 2.51, 2.55, 13.7, -2.66], ["Al", -1.46, 1, 7, 2.46, 2.61, 15.3, 2.22], ["Ir", -1.66, 1, 7, 2.5, 2.57, 14.8, -2.79], ["Al", -1.62, 1, 7, 2.48, 2.58, 14.1, 2.19], ["Ir", 1.01, 1, 5, 2.51, 2.56, 15.8, -1.58], ["Al", -1.46, 1, 7, 2.59, 2.72, 15.1, 2.14], ["Al", 1.54, 1, 8, 2.48, 2.69, 15.1, 2.23], ["Ir", 1.7, 1, 8, 2.51, 2.64, 14.4, -2.51], ["Ir", -1.63, 1, 7, 2.53, 2.68, 15.1, -1.66], ["Ir", "bulk", null, 8, 2.59, 2.59, 13.4, -2.33], ["Al", "bulk", null, 8, 2.59, 2.59, 13.4, 2.33]]}, "r²SCAN_other_forms": [{"repeat_in_coincidence_cells": 2, "boundary_energy_J_m2": 1.355, "excess_volume_A3_per_A2": 0.47}, {"repeat_in_coincidence_cells": 2, "boundary_energy_J_m2": 1.475, "excess_volume_A3_per_A2": 0.55}], "r²SCAN_structure": {"about": "The relaxed bicrystal, in Cartesian Å. One boundary lies at z = 14.59, and the other at about 1.", "cell": [[4.234, 0.0, 0.0], [0.0, 8.981, 0.0], [0.0, -2.709, 29.173]], "atoms": ["Al 1.06 7.44 0.44", "Ir 3.18 2.94 0.44", "Al 3.18 7.46 2.27", "Al 3.18 4.57 2.28", "Al 3.18 1.46 2.44", "Ir 1.06 2.98 2.44", "Ir 1.06 5.95 2.47", "Ir 1.06 -0.04 2.48", "Al 1.06 4.47 4.49", "Al 1.06 1.51 4.50", "Al 1.06 7.48 4.51", "Ir 3.18 3.00 4.55", "Ir 3.18 5.99 4.56", "Ir 3.18 0.00 4.57", "Al 3.18 1.50 6.63", "Al 3.18 4.49 6.63", "Al 3.18 7.48 6.64", "Ir 1.06 2.99 6.65", "Ir 1.06 0.00 6.65", "Ir 1.06 5.99 6.65", "Ir 3.18 3.00 8.75", "Ir 3.18 0.00 8.75", "Ir 3.18 5.99 8.75", "Al 1.06 1.50 8.76", "Al 1.06 4.49 8.77", "Al 1.06 7.48 8.77", "Ir 1.06 0.00 10.83", "Ir 1.06 2.99 10.84", "Ir 1.06 5.98 10.85", "Al 3.18 1.50 10.89", "Al 3.18 7.47 10.90", "Al 3.18 4.51 10.91", "Ir 3.18 0.04 12.92", "Ir 3.18 3.03 12.93", "Ir 3.18 6.00 12.96", "Al 1.06 7.52 12.96", "Al 1.06 4.41 13.12", "Al 1.06 1.52 13.13", "Ir 1.06 6.05 14.96", "Al 3.18 1.54 14.96", "Al 1.06 -0.44 15.48", "Ir 3.18 4.03 15.59", "Al 3.18 6.61 16.12", "Ir 1.06 1.99 16.28", "Al 1.06 4.51 16.92", "Ir 3.18 0.04 17.01", "Al 3.18 2.60 17.66", "Ir 1.06 7.08 17.71", "Al 1.06 0.60 18.37", "Ir 3.18 5.10 18.40", "Al 3.18 -1.40 19.09", "Ir 1.06 3.11 19.12", "Al 1.06 5.60 19.78", "Ir 3.18 1.12 19.83", "Al 3.18 3.62 20.50", "Ir 1.06 -0.87 20.52", "Al 1.06 1.63 21.22", "Ir 3.18 6.12 21.23", "Ir 1.06 4.13 21.93", "Al 3.18 -0.36 21.93", "Al 1.06 6.63 22.64", "Ir 3.18 2.14 22.64", "Ir 1.06 0.15 23.34", "Al 3.18 4.64 23.35", "Ir 3.18 -1.84 24.05", "Al 1.06 2.65 24.07", "Ir 1.06 5.15 24.74", "Al 3.18 0.67 24.79", "Ir 3.18 3.17 25.45", "Al 1.06 -1.31 25.49", "Ir 1.06 1.18 26.17", "Al 3.18 5.67 26.20", "Ir 3.18 -0.80 26.86", "Al 1.06 3.67 26.92", "Ir 1.06 6.23 27.56", "Al 3.18 1.76 27.65", "Ir 3.18 4.28 28.29", "Al 1.06 -0.33 28.45", "Ir 1.06 2.24 28.98", "Al 3.18 -2.27 29.09"]}, "run_times": ["search for the boundary's low forms, on the learned potential NEP89 (in LAMMPS) and the learned potential PET-MAD, 2 runs: 354 to 466 s each on 16 vCPUs (AMD EPYC).", "r²SCAN relaxation of the bulk, in our DFT code (2 atoms): 16 s on 16 vCPUs (AMD EPYC).", "r²SCAN relaxation of one form of the boundary, with single points of it and of the perfect crystal, in our DFT code, 3 runs (78 to 80 atoms): 455 to 482 s each on 16 vCPUs (AMD EPYC).", "r²SCAN relaxation of one form of the boundary, with single points of it and of the perfect crystal, in our DFT code, 2 runs (144 to 160 atoms): 395 to 408 s each on 32 vCPUs (AMD EPYC).", "r²SCAN single points of the bicrystal and the perfect crystal, in our DFT code (80 atoms): 1,719 s on 16 vCPUs (AMD EPYC).", "search for the weakest cut, on the learned potential PET-MAD (80 atoms): 75 s on 16 vCPUs (AMD EPYC).", "r²SCAN relaxation and single point of the cleaved cell, in our DFT code (80 atoms): 1,051 s on 16 vCPUs (AMD EPYC).", "PBEsol relaxation of the bulk, in our DFT code (2 atoms): 14 s on 16 vCPUs (AMD EPYC).", "PBEsol single points of the bicrystal and the perfect crystal, in our DFT code (80 atoms): 409 s on 16 vCPUs (AMD EPYC).", "PBEsol single point of the cleaved cell, in our DFT code (80 atoms): 292 s on 16 vCPUs (AMD EPYC).", "RPBE relaxation of the bulk, in our DFT code (2 atoms): 12 s on 16 vCPUs (AMD EPYC).", "RPBE single points of the bicrystal and the perfect crystal, in our DFT code (80 atoms): 469 s on 16 vCPUs (AMD EPYC).", "RPBE single point of the cleaved cell, in our DFT code (80 atoms): 310 s on 16 vCPUs (AMD EPYC).", "r²SCAN single points of the bicrystal and the perfect crystal, in our DFT code, 2 runs (144 to 160 atoms): 1,694 to 2,550 s each on 32 vCPUs (AMD EPYC)."]}